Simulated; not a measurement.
{"formula": "Na2Mo4O13", "space_group": "P-1", "property": "effective masses", "method": {"name": "r²SCAN without spin–orbit coupling or phonons, as the bare bands' conductivity masses, averaged over each edge's carriers at 300 K", "program": "The DFT code and BoltzTraP2 26.3.1", "known_error": "In our tests against HSE06 with spin–orbit coupling, r²SCAN's mean masses were 8% off for the electrons of 12 semiconductors and 13% off for the holes of nine, which were mostly too light."}, "notes": ["A carrier's mass is the harmonic mean over directions.", "The distance to the next band is the least at one k-point, among the states within 0.1 eV of the edge.", "Values are capped at 50 mₑ. A heavier mass is only rough, and the interpolation's noise can make it far too light.", "Coordinates of k are in the reciprocal axes of the conventional cell.", "The remaining notes are on the crystal's structure and ground state.", "The gap in r²SCAN is typically 20 to 30% too narrow, by our tests."], "values": {"electron_mass_mₑ": 1.9, "electron_masses_by_direction_mₑ": {"along a": 0.71, "at 8° from b": 7.8, "at 8° from the normal to the ab plane": "over 50"}, "electron_density_of_states_mass_mₑ": 4.9, "effective_density_of_conduction_states_at_300_K_per_cm3": 2.7e+20, "conduction_bottom_at": "zone-boundary point k = (0, 0.5, 0)", "distance_to_the_next_conduction_band_eV": 0.35, "hole_mass_mₑ": 2.8, "hole_masses_by_direction_mₑ": {"along a": 1.0, "at 11° from b": 22, "at 11° from the normal to the ab plane": "over 50"}, "hole_density_of_states_mass_mₑ": 5.6, "effective_density_of_valence_states_at_300_K_per_cm3": 3.3e+20, "valence_top_at": "zone-boundary point k = (0.5, 0, −0.5)", "distance_to_the_next_valence_band_eV": 0.0}, "structure": {"cell": {"a": 3.993, "b": 8.161, "c": 8.317, "alpha": 95.01, "beta": 103.38, "gamma": 90.88}, "sites": [["Na", "2i", 0.2976, 0.81, 0.5814], ["Mo", "2i", 0.007, 0.867, 0.1759], ["Mo", "2i", 0.1754, 0.474, 0.1956], ["O", "1a", 0, 0, 0], ["O", "2i", 0.004, 0.6552, 0.0061], ["O", "2i", 0.1522, 0.6854, 0.3105], ["O", "2i", 0.1592, 0.0067, 0.3476], ["O", "2i", 0.1752, 0.3425, 0.3469], ["O", "2i", 0.3953, 0.5176, 0.8116], ["O", "2i", 0.4312, 0.1409, 0.837]], "relaxed_in": "r²SCAN", "starting_structure": "a guess, made by putting other elements into another crystal's structure, and relaxing or resizing it with learned potentials"}, "ground_state": {"method": "r²SCAN", "program": "dft", "energy_above_hull_meV_per_atom": 5, "magnetic_order": "none"}, "notes_on_the_results": {"notes": ["Electrons, whose edge lies at the zone-boundary point k = (0, 0.5, 0): 0.71 mₑ along a, 7.81 at 8° from b and 55 at 8° from the normal to the ab plane, with a harmonic mean of 1.94. Their density-of-states mass, with all bands and valleys, is 4.89 mₑ. At the edge's own wavevector, the next band lies 0.49 eV higher. Among the states within 0.1 eV of the edge, that vertical distance falls to about 0.35 eV.", "Holes, whose edge lies at the zone-boundary point k = (0.5, 0, −0.5): 1.00 mₑ along a, 22.2 at 11° from b and 55 at 11° from the normal to the ab plane, with a harmonic mean of 2.82. Their density-of-states mass, with all bands and valleys, is 5.61 mₑ. At the edge's own wavevector, the next band lies 0.12 eV lower. Among the states within 0.1 eV of the edge, that vertical distance falls to zero."]}, "run_times": {"this_property": ["r²SCAN single point with band energies, 5 runs (19 atoms, 40 k-points): from 10 s (bands at 100 k-points) to 36 s (bands at 267 k-points) on 16 vCPUs (Intel Xeon), summing to 1.7 min.", "BoltzTraP2, band interpolation and Boltzmann transport (19 atoms, 7 bands, 631 irreducible k-points): 11 s on 4 vCPUs (Intel Xeon).", "Together these used 28 vCPU-minutes."]}}